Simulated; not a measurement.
{"material": "I4/mmm WSi₂(101) on P4₂/mnm MnO₂(110)", "family": "metals on semiconductors and insulators", "design": {"substrate": "MnO2", "film": "WSi2", "fit": 1}, "method": "One abrupt interface between two stoichiometric slabs in vacuum, at 0 K, with the film strained to the substrate. Indices are on the axes of each space group's standard setting. Each crystal was relaxed beforehand in r²SCAN+rVV10 in VASP. The learned potential PET-MAD ranked its faces and endings, and with D3 chose the arrangement, and but for magnetic metals and some other magnets set the film's thinning and inner displacements and each slab's far face, which DFT holds as they are. r²SCAN+rVV10 in our DFT code (PAW, 480 eV, dipole correction) relaxed up to 6 Å on each side of the interface, and the same atoms of each slab alone, for up to three pairs of endings. The values are those of the pair with the highest work of separation less the cost of its two cuts, which is the potential's less what the bare slabs gain in DFT. Band edges are those of the unstrained bulk crystals in HSE06, plus any spin–orbit shift from r²SCAN in VASP, lined up by the atoms' potentials in each slab's middle, and followed to the interface along any field there.", "check_against_measurements": {"summary": "The barriers were compared with published measurements on 249 pairs, whatever face was measured and with a pair's two barriers related by its measured gap, and were 0.45 eV off for electrons and 0.53 for holes (root mean square), with the largest misses on wide gaps. Their differences between two substrates under one metal beat predicting none, though for electrons only narrowly without the gaps of over 5 eV, but those between two metals on one substrate didn't: they were 0.44 eV off against 0.38, though 70% of those measured at 0.2 eV or more had the right sign. The works were compared with those of 62 pairs, mostly from liquid drops on ceramics or glass and then raised by 28% (the median by which the solid metals' calculated surface energies exceed their liquids' measured surface tensions), and were 0.76 J/m² too high on average, most of all on nitrides, SiC and diamond, and their differences were worse than predicting none (1.04 against 0.54 J/m²). The dipole is unchecked. Where two metals' barriers were calculated to differ by 0.65 eV or more, the measured difference was typically a third of that, so a ranking of metals is the calculation's, and may not hold in real contacts. The 25 electron barriers that were calculated at 0.6 eV or less, with 1.5 eV or more for holes, were 0.5 eV too low on average. About a fifth of the library was added after this comparison: most of its magnets, ordered alloys and semimetals, every crystal of over 24 atoms, and those with Pr, Nd or a noble gas. Eleven electron barriers with those metals, seven of them Cr's, were then 0.77 eV off, or 0.43 without Cr on BN, which was 2.2 eV too low. Three more were stopped unfinished.", "properties": {"electron barrier": {"bar": "missed, with an error in a change of substrate of 0.63 eV, against a bar of 0.40 and 1.31 for predicting no change", "least_change_taken_as_resolved": "0.65 eV"}, "hole barrier": {"bar": "missed, with an error in a change of substrate of 0.80 eV, against a bar of 0.40 and 1.71 for predicting no change", "least_change_taken_as_resolved": "0.8 eV"}}, "failed": {"a barrier's change between two metals on one substrate": "an error of 0.44 eV, against a bar of 0.40 and 0.38 for predicting no change", "work of separation": "an error in a change of 1.04 J/m², against a bar of 0.45 and 0.54 for predicting no change"}}, "known_limit": "Against measurements of liquid metals on crystals with a gap, this method's works of separation did worse than predicting no change. They are those of ideal, clean faces, and can be many times the measured ones, above all on diamond, SiC and nitrides.", "warnings": ["HSE06 can miss a magnet's gap by over 1 eV. It makes those of iron(III)'s and chromium(III)'s oxides too wide, and those of manganese(II)'s compounds too narrow.", "Nothing tests how far the two crystals would react in time, or whether this interface could be grown. Other faces, endings or oxygen contents can give very different values."], "caution": "Some of these results are doubtful; see the notes after them.", "substrate": {"formula": "MnO2", "space_group": "P4_2/mnm", "lattice_lengths_A": [4.381, 4.381, 2.862], "face": "(110)", "cells_in_the_ending": 1, "outer_planes_before_relaxing": "O, Mn₂O₂ at 1.2 Å, O at 2.4 Å", "on_the_relaxed_bare_face": "each element's outermost atom lies at a depth of 0.0 Å for O and 1.1 Å for Mn", "space_group_note": "The group is that without the spins. The cell was relaxed in a magnetic order of lower symmetry.", "hse06_gap_eV": 1.77, "r2scan_rvv10_gap_without_spin_orbit_coupling_eV": 0.38, "spin_orbit_coupling_included": false, "bare_ionisation_energy_eV": 8.55, "bare_electron_affinity_eV": 6.78}, "film": {"formula": "WSi2", "space_group": "I4/mmm", "lattice_lengths_A": [3.204, 3.204, 7.795], "face": "(101)", "cells_in_the_ending": 1, "outer_planes_before_relaxing": "Si, W at 1.0 Å, Si at 2.0 Å, Si at 3.0 Å", "on_the_relaxed_bare_face": "each element's outermost atom lies at a depth of 0.0 Å for Si and 1.0 Å for W", "note": "The lattice lengths are the unstrained crystal's, and the bare levels the strained film's.", "bare_work_function_eV": 5.14}, "fit": "4 cells of WSi₂(101) on 3 of MnO₂(110), with [010] along [1-10], in 53.2 Å² and 174 atoms; the film is strained by +1.9% and −3.3% in the plane and +0.7% along its normal", "values": {"electron_barrier_eV": 0.27, "hole_barrier_eV": 1.5, "work_of_separation_J_per_m2": 2.09, "shortest_distance_across_A": 1.64, "interface_dipole_eV": -1.91}, "standard_errors": {"electron_barrier_eV": 0.2, "hole_barrier_eV": 0.2, "interface_dipole_eV": 0.2}, "definitions": {"electron_barrier_eV": "The substrate's conduction edge less the Fermi level.", "hole_barrier_eV": "The Fermi level less the substrate's valence edge.", "work_of_separation_J_per_m2": "The energy to part the interface into two relaxed slabs, with the film still strained.", "shortest_distance_across_A": "The shortest distance between an atom of the substrate and one of the film.", "interface_dipole_eV": "How far joining raises the film's levels against the substrate's, from where a common vacuum level puts them.", "standard_errors": "Rough allowances for tied endings, a field in a slab, charge in r²SCAN's bands or a semimetal's gap on the k-mesh. They aren't statistical, and leave out the method's own error."}, "search": ["the learned potential PET-MAD, with D3's dispersion, relaxed 32 placings, and has a work of separation of 1.26 J/m² for this one", "MnO₂ ends, before relaxing and in one cell of its face, in O, Mn₂O₂ at 1.2 Å, O at 2.4 Å", "WSi₂ ends, before relaxing and in one cell of its face, in Si, W at 1.0 Å, Si at 2.0 Å, Si at 3.0 Å", "the potential has no spin, and was given Ge in place of Mn"], "other_endings": [], "bonding": "shortest distance across 1.64 Å (Si–O, the film's atom first); contacts within 1.17 times their covalent radii and 0.7 Å of both atoms' shortest: Si–O 3.8 per nm² at 1.64–1.68 Å, W–O 1.9 per nm² at 2.00 Å, Si–Mn 3.8 per nm² at 2.73–2.88 Å", "magnetism": ["bulk MnO₂ is antiferromagnetic, with 2.7 µB on Mn, which came lowest from 7 collinear starts in VASP's r²SCAN before it was relaxed, by 5 meV for each magnetic atom; longer and non-collinear orders weren't tried, and the real crystal's may differ", "in our DFT code's spheres, which differ from VASP's, its magnetic atoms nearest the interface have 2.4 to 3.0 µB on Mn, against 2.3 to 2.4 µB on Mn at the bare face; inside the slab they have 2.4 µB on Mn", "MnO₂'s cells are counted as magnetic ones, and its slab's moments needn't cancel", "with spins started as in the bulk, the joined cell has −3.9 µB, and its parts −0.5"], "moments_of_the_structures_atoms_bohr_magnetons": [0.13, 2.32, -2.44, -0.03, -0.03, 0.04, 0.02, 2.32, -2.41, -0.02, -0.02, 0.06, 0.06, 2.4, -2.4, -0.05, -0.05, 0.05, 0.05, 2.39, -2.4, -0.05, -0.05, 0.04, 0.05, 2.39, -2.42, -0.04, -0.04, 0.04, 0.06, 2.32, -2.4, -0.06, -0.06, 0.0, 0.06, 2.4, -2.88, -0.02, -0.01, -0.01, 0.13, 2.32, -2.44, -0.03, -0.03, 0.04, 0.02, 2.32, -2.41, -0.02, -0.02, 0.06, 0.06, 2.4, -2.4, -0.05, -0.05, 0.05, 0.05, 2.39, -2.4, -0.05, -0.05, 0.04, 0.05, 2.39, -2.43, -0.04, -0.04, 0.04, 0.06, 2.3, -2.4, -0.06, -0.06, 0.02, 0.09, 2.4, -3.01, -0.02, -0.01, -0.03, 0.13, 2.32, -2.44, -0.03, -0.03, 0.04, 0.02, 2.32, -2.41, -0.02, -0.02, 0.06, 0.06, 2.4, -2.4, -0.05, -0.05, 0.05, 0.05, 2.39, -2.4, -0.05, -0.05, 0.04, 0.05, 2.39, -2.42, -0.04, -0.04, 0.04, 0.06, 2.31, -2.4, -0.06, -0.06, 0.02, 0.04, 2.38, -2.93, -0.02, -0.01, 0.0, -0.0, -0.0, -0.0, -0.0, -0.0, -0.0, -0.0, -0.02, -0.0, -0.0, -0.16, -0.0, 0.0, 0.0, -0.0, -0.0, 0.0, -0.0, 0.0, -0.01, -0.0, -0.01, -0.02, 0.02, -0.0, -0.0, -0.0, -0.0, -0.0, -0.0, -0.0, -0.02, 0.0, -0.0, -0.15, 0.01, 0.0, 0.0, -0.0, -0.0, -0.0, -0.0, -0.0, -0.02, -0.0, -0.01, -0.1, -0.01], "structure": {"cell_A": [[0.0, 6.195, 0.0], [-8.587, 0.0, 0.0], [0.0, 0.0, 48.0]], "symbols": "O Mn Mn O O O O Mn Mn O O O O Mn Mn O O O O Mn Mn O O O O Mn Mn O O O O Mn Mn O O O O Mn Mn O O O O Mn Mn O O O O Mn Mn O O O O Mn Mn O O O O Mn Mn O O O O Mn Mn O O O O Mn Mn O O O O Mn Mn O O O O Mn Mn O O O O Mn Mn O O O O Mn Mn O O O O Mn Mn O O O O Mn Mn O O O O Mn Mn O O O O Mn Mn O O O Si W Si Si W Si Si W Si Si W Si Si W Si Si W Si Si W Si Si W Si Si W Si Si W Si Si W Si Si W Si Si W Si Si W Si Si W Si Si W Si", "substrate_atoms": 126, "positions_from_the_learned_potential_A": [[-4.3, 0.0, 7.24], [-5.73, 6.19, 8.32], [-4.29, 3.1, 8.64], [-5.73, 4.24, 8.34], [-5.72, 1.95, 8.35], [-4.29, 6.19, 9.69], [-4.29, 3.1, 10.44], [-5.73, 3.1, 11.68], [-4.29, 6.19, 11.56], [-5.73, 1.22, 11.62], [-5.73, 4.97, 11.62], [-4.29, 3.1, 12.84], [-4.29, 0.0, 13.51], [-5.72, 0.0, 14.73], [-4.29, 3.1, 14.73], [-5.72, 4.31, 14.73], [-5.72, 1.89, 14.73], [-4.29, 0.0, 15.94], [-4.29, 3.1, 16.61], [-5.72, 3.1, 17.82], [-4.29, 0.0, 17.82], [-5.72, 1.21, 17.82], [-5.72, 4.98, 17.82], [-4.29, 3.1, 19.04], [-4.29, 0.0, 19.71], [-5.72, 0.0, 20.92], [-4.29, 3.1, 20.92], [-5.72, 4.31, 20.92], [-5.72, 1.89, 20.92], [-4.29, 0.0, 22.13], [-4.29, 3.1, 22.81], [-5.73, 3.1, 24.08], [-4.29, 0.0, 24.0], [-5.72, 1.2, 24.07], [-5.72, 4.99, 24.07], [-4.28, 3.1, 25.28], [-4.25, 0.01, 25.95], [-5.73, 0.02, 27.06], [-4.28, 3.12, 27.21], [-5.72, 4.36, 27.18], [-5.72, 1.87, 27.19], [-4.18, 0.04, 28.39], [-1.43, 0.0, 7.24], [-2.86, 6.19, 8.32], [-1.43, 3.1, 8.64], [-2.86, 4.24, 8.34], [-2.86, 1.95, 8.35], [-1.43, 6.19, 9.69], [-1.43, 3.1, 10.44], [-2.86, 3.1, 11.68], [-1.43, 6.19, 11.56], [-2.86, 1.22, 11.62], [-2.86, 4.97, 11.62], [-1.43, 3.1, 12.84], [-1.43, 0.0, 13.51], [-2.86, 0.0, 14.73], [-1.43, 3.1, 14.73], [-2.86, 4.31, 14.73], [-2.86, 1.89, 14.73], [-1.43, 0.0, 15.94], [-1.43, 3.1, 16.61], [-2.86, 3.1, 17.82], [-1.43, 0.0, 17.82], [-2.86, 1.21, 17.82], [-2.86, 4.98, 17.82], [-1.43, 3.1, 19.04], [-1.43, 0.0, 19.71], [-2.86, 0.0, 20.92], [-1.43, 3.1, 20.92], [-2.86, 4.31, 20.92], [-2.86, 1.89, 20.92], [-1.43, 0.0, 22.13], [-1.43, 3.1, 22.81], [-2.88, 3.1, 23.97], [-1.43, 0.0, 23.98], [-2.86, 1.21, 24.04], [-2.86, 4.99, 24.05], [-1.43, 3.09, 25.15], [-1.42, 0.01, 25.92], [-2.79, 6.19, 27.14], [-1.43, 3.09, 26.91], [-2.78, 4.31, 27.16], [-2.79, 1.9, 27.19], [-1.42, 6.17, 28.47], [-7.16, 0.0, 7.24], [-0.0, 6.19, 8.32], [-7.16, 3.1, 8.64], [-0.0, 4.24, 8.34], [-8.59, 1.95, 8.35], [-7.16, 6.19, 9.69], [-7.16, 3.1, 10.44], [-0.0, 3.1, 11.68], [-7.16, 6.19, 11.56], [-0.0, 1.22, 11.62], [-0.0, 4.97, 11.62], [-7.16, 3.1, 12.84], [-7.16, 0.0, 13.51], [0.0, 0.0, 14.73], [-7.16, 3.1, 14.73], [0.0, 4.31, 14.73], [0.0, 1.89, 14.73], [-7.16, 0.0, 15.94], [-7.16, 3.1, 16.61], [0.0, 3.1, 17.82], [-7.16, 0.0, 17.82], [0.0, 1.21, 17.82], [0.0, 4.98, 17.82], [-7.16, 3.1, 19.04], [-7.16, 0.0, 19.71], [0.0, 0.0, 20.92], [-7.16, 3.1, 20.92], [0.0, 4.31, 20.92], [0.0, 1.89, 20.92], [-7.16, 0.0, 22.13], [-7.16, 3.1, 22.81], [-8.56, 3.1, 23.99], [-7.16, 0.0, 24.01], [-0.0, 1.21, 24.04], [-0.0, 4.99, 24.04], [-7.17, 3.1, 25.29], [-7.2, 0.01, 25.94], [-0.06, 6.19, 27.15], [-7.18, 3.11, 27.33], [-0.08, 4.3, 27.19], [-0.08, 1.89, 27.2], [-7.21, 6.18, 28.34], [-0.26, 6.19, 40.76], [-6.38, 6.19, 39.77], [-8.21, 4.64, 38.88], [-1.47, 6.19, 37.87], [-7.6, 6.19, 36.85], [-0.85, 4.64, 35.88], [-7.02, 4.64, 34.89], [-0.26, 6.19, 33.87], [-6.4, 6.18, 32.94], [-8.26, 4.6, 31.7], [-5.74, 1.6, 31.12], [-7.37, 0.06, 30.02], [-4.55, 4.64, 40.76], [-2.09, 4.64, 39.77], [-3.92, 3.09, 38.88], [-5.77, 4.64, 37.87], [-3.31, 4.64, 36.85], [-5.14, 3.09, 35.88], [-2.7, 3.1, 34.87], [-4.54, 4.64, 33.92], [-2.01, 4.68, 32.76], [-3.86, 3.11, 32.06], [-1.43, 0.2, 30.74], [-4.04, 3.28, 29.72], [-0.26, 3.09, 40.76], [-6.38, 3.09, 39.77], [-8.21, 1.54, 38.88], [-1.47, 3.09, 37.87], [-7.6, 3.09, 36.85], [-0.85, 1.54, 35.88], [-7.01, 1.54, 34.89], [-0.26, 3.09, 33.88], [-6.41, 3.13, 32.96], [-8.17, 1.57, 31.91], [-5.77, 4.6, 31.09], [-7.41, 3.04, 29.83], [-4.55, 1.54, 40.76], [-2.09, 1.54, 39.77], [-3.92, 6.19, 38.88], [-5.77, 1.54, 37.87], [-3.31, 1.54, 36.85], [-5.14, 6.19, 35.88], [-2.7, 6.18, 34.88], [-4.54, 1.53, 33.93], [-2.07, 1.51, 32.91], [-3.89, 6.12, 31.95], [-1.52, 2.92, 30.95], [-3.75, 0.87, 29.82]], "relaxed_positions_A": [[-4.3, 0.0, 7.24], [-5.73, 6.19, 8.32], [-4.29, 3.1, 8.64], [-5.73, 4.24, 8.34], [-5.72, 1.95, 8.35], [-4.29, 6.19, 9.69], [-4.29, 3.1, 10.44], [-5.73, 3.1, 11.68], [-4.29, 6.19, 11.56], [-5.73, 1.22, 11.62], [-5.73, 4.97, 11.62], [-4.29, 3.1, 12.84], [-4.29, 0.0, 13.51], [-5.72, 0.0, 14.73], [-4.29, 3.1, 14.73], [-5.72, 4.31, 14.73], [-5.72, 1.89, 14.73], [-4.29, 0.0, 15.94], [-4.29, 3.1, 16.61], [-5.72, 3.1, 17.82], [-4.29, 0.0, 17.82], [-5.72, 1.21, 17.82], [-5.72, 4.98, 17.82], [-4.29, 3.1, 19.04], [-4.29, 0.0, 19.71], [-5.72, 0.0, 20.92], [-4.29, 3.1, 20.92], [-5.72, 4.31, 20.92], [-5.72, 1.89, 20.92], [-4.29, 0.0, 22.13], [-4.29, 3.1, 22.81], [-5.73, 3.1, 24.02], [-4.29, 0.0, 24.0], [-5.72, 1.21, 24.04], [-5.72, 4.99, 24.05], [-4.29, 3.09, 25.2], [-4.29, 0.03, 25.98], [-5.71, 0.04, 27.14], [-4.3, 3.13, 27.12], [-5.72, 4.36, 27.29], [-5.72, 1.91, 27.32], [-4.19, 0.1, 28.49], [-1.43, 0.0, 7.24], [-2.86, 6.19, 8.32], [-1.43, 3.1, 8.64], [-2.86, 4.24, 8.34], [-2.86, 1.95, 8.35], [-1.43, 6.19, 9.69], [-1.43, 3.1, 10.44], [-2.86, 3.1, 11.68], [-1.43, 6.19, 11.56], [-2.86, 1.22, 11.62], [-2.86, 4.97, 11.62], [-1.43, 3.1, 12.84], [-1.43, 0.0, 13.51], [-2.86, 0.0, 14.73], [-1.43, 3.1, 14.73], [-2.86, 4.31, 14.73], [-2.86, 1.89, 14.73], [-1.43, 0.0, 15.94], [-1.43, 3.1, 16.61], [-2.86, 3.1, 17.82], [-1.43, 0.0, 17.82], [-2.86, 1.21, 17.82], [-2.86, 4.98, 17.82], [-1.43, 3.1, 19.04], [-1.43, 0.0, 19.71], [-2.86, 0.0, 20.92], [-1.43, 3.1, 20.92], [-2.86, 4.31, 20.92], [-2.86, 1.89, 20.92], [-1.43, 0.0, 22.13], [-1.43, 3.1, 22.81], [-2.86, 3.1, 24.01], [-1.43, 0.0, 24.0], [-2.86, 1.21, 24.04], [-2.86, 4.99, 24.05], [-1.43, 3.09, 25.19], [-1.43, 0.02, 25.97], [-2.84, 6.2, 27.16], [-1.42, 3.11, 27.11], [-2.86, 4.34, 27.28], [-2.85, 1.89, 27.35], [-1.42, 6.17, 28.63], [-7.16, 0.0, 7.24], [-0.0, 6.19, 8.32], [-7.16, 3.1, 8.64], [-0.0, 4.24, 8.34], [-8.59, 1.95, 8.35], [-7.16, 6.19, 9.69], [-7.16, 3.1, 10.44], [-0.0, 3.1, 11.68], [-7.16, 6.19, 11.56], [-0.0, 1.22, 11.62], [-0.0, 4.97, 11.62], [-7.16, 3.1, 12.84], [-7.16, 0.0, 13.51], [0.0, 0.0, 14.73], [-7.16, 3.1, 14.73], [0.0, 4.31, 14.73], [0.0, 1.89, 14.73], [-7.16, 0.0, 15.94], [-7.16, 3.1, 16.61], [0.0, 3.1, 17.82], [-7.16, 0.0, 17.82], [0.0, 1.21, 17.82], [0.0, 4.98, 17.82], [-7.16, 3.1, 19.04], [-7.16, 0.0, 19.71], [0.0, 0.0, 20.92], [-7.16, 3.1, 20.92], [0.0, 4.31, 20.92], [0.0, 1.89, 20.92], [-7.16, 0.0, 22.13], [-7.16, 3.1, 22.81], [-8.59, 3.1, 24.01], [-7.16, 0.0, 24.0], [0.0, 1.21, 24.04], [0.0, 4.99, 24.05], [-7.15, 3.1, 25.2], [-7.15, 0.03, 25.97], [-0.02, 6.21, 27.15], [-7.17, 3.13, 27.15], [-0.01, 4.34, 27.26], [-0.01, 1.89, 27.29], [-7.22, 6.2, 28.39], [-0.32, 6.17, 40.77], [-6.44, 6.17, 39.78], [-8.27, 4.63, 38.89], [-1.53, 6.18, 37.88], [-7.66, 6.18, 36.86], [-0.9, 4.63, 35.89], [-7.06, 4.63, 34.89], [-0.32, 6.18, 33.87], [-6.46, 6.18, 32.89], [-8.31, 4.62, 31.79], [-5.81, 1.62, 31.05], [-7.41, 0.01, 30.02], [-4.61, 4.62, 40.77], [-2.14, 4.63, 39.78], [-3.98, 3.08, 38.89], [-5.83, 4.63, 37.88], [-3.37, 4.63, 36.86], [-5.2, 3.08, 35.89], [-2.75, 3.08, 34.87], [-4.6, 4.64, 33.9], [-2.12, 4.67, 32.8], [-3.92, 3.08, 32.07], [-1.47, 0.09, 30.62], [-3.86, 3.53, 29.79], [-0.32, 3.08, 40.77], [-6.44, 3.08, 39.78], [-8.27, 1.53, 38.89], [-1.53, 3.08, 37.88], [-7.66, 3.08, 36.86], [-0.9, 1.53, 35.89], [-7.06, 1.53, 34.89], [-0.31, 3.08, 33.91], [-6.49, 3.09, 32.94], [-8.29, 1.53, 31.84], [-5.84, 4.56, 31.06], [-7.68, 3.07, 29.99], [-4.61, 1.53, 40.77], [-2.14, 1.53, 39.78], [-3.98, 6.17, 38.89], [-5.83, 1.53, 37.88], [-3.37, 1.53, 36.86], [-5.2, 6.17, 35.89], [-2.76, 6.17, 34.87], [-4.59, 1.51, 33.89], [-2.13, 1.49, 32.84], [-3.98, 6.13, 31.8], [-1.53, 3.04, 30.98], [-3.65, 1.13, 29.71]], "largest_force_eV_per_A": 0.077}, "notes_on_the_results": {"warnings": ["Alone, the slab of MnO₂ has states deep in its gap, as a face that isn't fully reconstructed does. Its bare levels, the dipole and the work may therefore be far from a real surface's, and so may the line-up where the crystals hardly bond.", "The Fermi level has reached r²SCAN's own conduction band, whose carriers hold it back, so the barriers are less sure. The edges are read just behind the relaxed atoms."]}, "run_times": ["structure search with the learned potential PET-MAD and D3 (174 atoms): 667 s on 16 vCPUs (AMD EPYC).", "r²SCAN+rVV10 potentials and edges of a bulk crystal in our DFT code (6 atoms): 7 s on 16 vCPUs (AMD EPYC).", "HSE06 band edges of a bulk crystal in our DFT code (6 atoms): 12 s on 16 vCPUs (AMD EPYC).", "r²SCAN+rVV10 relaxation of a slab in our DFT code, 3 runs (48 to 174 atoms): 36 to 3,067 s each on 16 vCPUs (AMD EPYC).", "r²SCAN+rVV10 single point of a slab in our DFT code, 2 runs (126 to 174 atoms): 118 to 970 s each on 60 vCPUs (Intel Xeon).", "r²SCAN+rVV10 single point of a slab in our DFT code (48 atoms): 40 s on 16 vCPUs (Intel Xeon)."]}